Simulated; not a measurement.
{"formula": "CsICl6", "space_group": "C2/c", "property": "band gap", "method": {"name": "HSE06, without phonons or spin–orbit coupling, but for the values that name the coupling", "program": "dft", "known_error": "In our tests on 150 semiconductors to which it gave 1 to 4 eV, HSE06 missed the measured gap by 0.3 eV on average, and was up to about 1 eV too narrow in ionic ones."}, "notes": ["The change that spin–orbit coupling makes to the gap is from HSE06 made self-consistent with it.", "In our tests on 16 gaps under 4 eV, HSE06 with the coupling was 0.2 eV narrower than measured on average, and it can be 1 eV narrower in an ionic crystal.", "Coordinates of k are in the reciprocal axes of the conventional cell."], "caution": "The crystal's structure or ground state is in some doubt; see the notes after the results.", "structure": {"cell": {"a": 12.303, "b": 6.361, "c": 12.362, "beta": 101.4}, "sites": [["Cs", "4e", 0, 0.1044, 0.25], ["I", "4c", 0.25, 0.25, 0], ["Cl", "8f", 0.0727, 0.3936, 0.891], ["Cl", "8f", 0.1477, 0.0701, 0.5385], ["Cl", "8f", 0.2129, 0.4215, 0.1708]], "relaxed_in": "r²SCAN+rVV10", "starting_structure": "a guess, made by putting other elements into another crystal's structure, and relaxing or resizing it with learned potentials"}, "values": {"band_gap_eV": 3.0, "gap_type": "indirect", "valence_top_at": "zone-boundary point k = (1, 0, 0)", "conduction_bottom_at": "Γ", "least_direct_gap_eV": 3.13, "least_direct_gap_at": "zone-boundary point k = (1, 0, 0)", "band_gap_with_spin_orbit_eV": 2.65, "least_direct_gap_with_spin_orbit_eV": 2.79}, "ground_state": {"method": "r²SCAN+rVV10", "program": "dft", "energy_above_hull_meV_per_atom": 0, "band_gap_eV": 2.5, "band_gap_with_spin_orbit_eV": 2.19, "magnetic_order": "none"}, "notes_on_the_results": {"notes": ["The remaining notes are on the crystal's structure and ground state.", "Learned potentials relaxed some other structures of this formula and put them higher, and DFT didn't calculate them, so one may still be lower."]}, "run_times": {"this_property": ["HSE06 single point with band energies, 2 runs (16 atoms): 21 s (15 k-points, bands at 1 k-point) and 38 s (24 k-points, bands at 4 k-points) on 16 vCPUs (Intel Xeon).", "HSE06+SOC single point with band energies (16 atoms, 15 k-points, bands at 1 k-point): 73 s on 32 vCPUs (Intel Xeon).", "Together these used 55 vCPU-minutes."]}}